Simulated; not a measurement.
{"series": "Ordered monolayers: R = ethyl; bare Co(0001); 5.44 molecules per nm²", "what_changes": "the head", "about": "These values are gathered from the members' own records, and the series may have further members that aren't given here. A pair of members is compared in the methods that have both. The methods disagree on it if two put it in opposite orders, each by more than any stated margin, and it's otherwise too close to tell if one is within that margin. Signs are counted likewise. A percentage is null where the mean size is within the margin. Agreement between methods doesn't show that they're right.", "quantities": [{"quantity": "the energy of the equation, per molecule, in eV", "methods_and_checks": ["Plane-wave PAW DFT in VASP 6.6.1, at 0 K with no vibrations. rev-vdW-DF2 relaxed the structures, and r²SCAN+rVV10, optB88-vdW and BEEF-vdW are single points on those. These calculations missed our marks against measured monolayers, as their changes of work function are off by 69 to 87%, mostly too negative, and their energies are unchecked. A second, harder search of 55 random layers found a packing over 0.1 eV lower for 3 of them, by up to 0.3 eV (16%). It moved their changes of work function, which depend strongly on the packing, by about 0.14 eV (12%) on average, and by up to 1.6 eV."], "members": [{"member": "R–COOH → RCOO* + ½ H₂", "rev-vdW-DF2": -1.09, "r²SCAN+rVV10": -1.18, "optB88-vdW": -1.26, "BEEF-vdW": -0.72}, {"member": "R–SH → RS* + ½ H₂", "rev-vdW-DF2": -1.77, "r²SCAN+rVV10": -1.77, "optB88-vdW": -1.76, "BEEF-vdW": -1.27}], "agreement": {"margin": 0.1, "all methods": {"on_each_member's_sign": {"agree": 2, "disagree": 0}, "on_each_pair's_order": {"agree": 1, "disagree": 0}}, "r²SCAN+rVV10 against rev-vdW-DF2": {"on_each_member's_sign": {"agree": 2, "disagree": 0}, "on_each_pair's_order": {"agree": 1, "disagree": 0}, "mean_difference": -0.045, "mean_absolute_difference_as_percent_of_the_mean_size": 3.1, "mean_absolute_difference_in_changes_between_members_as_percent_of_their_mean_size": 13.2}, "optB88-vdW against rev-vdW-DF2": {"on_each_member's_sign": {"agree": 2, "disagree": 0}, "on_each_pair's_order": {"agree": 1, "disagree": 0}, "mean_difference": -0.08, "mean_absolute_difference_as_percent_of_the_mean_size": 6.3, "mean_absolute_difference_in_changes_between_members_as_percent_of_their_mean_size": 26.5}, "BEEF-vdW against rev-vdW-DF2": {"on_each_member's_sign": {"agree": 2, "disagree": 0}, "on_each_pair's_order": {"agree": 1, "disagree": 0}, "mean_difference": 0.435, "mean_absolute_difference_as_percent_of_the_mean_size": 30.4, "mean_absolute_difference_in_changes_between_members_as_percent_of_their_mean_size": 19.1}}}, {"quantity": "the change of work function, in eV", "methods_and_checks": ["Plane-wave PAW DFT in VASP 6.6.1, at 0 K with no vibrations. rev-vdW-DF2 relaxed the structures, and r²SCAN+rVV10, optB88-vdW and BEEF-vdW are single points on those. These calculations missed our marks against measured monolayers, as their changes of work function are off by 69 to 87%, mostly too negative, and their energies are unchecked. A second, harder search of 55 random layers found a packing over 0.1 eV lower for 3 of them, by up to 0.3 eV (16%). It moved their changes of work function, which depend strongly on the packing, by about 0.14 eV (12%) on average, and by up to 1.6 eV."], "members": [{"member": "R–COOH → RCOO* + ½ H₂", "rev-vdW-DF2": -1.63, "r²SCAN+rVV10": -1.63, "optB88-vdW": -1.54, "BEEF-vdW": -1.42}, {"member": "R–SH → RS* + ½ H₂", "rev-vdW-DF2": -1.79, "r²SCAN+rVV10": -1.82, "optB88-vdW": -1.72, "BEEF-vdW": -1.57}], "agreement": {"margin": 0.3, "all methods": {"on_each_member's_sign": {"agree": 2, "disagree": 0}, "on_each_pair's_order": {"agree": 0, "disagree": 0, "too_close_to_tell": 1}}, "r²SCAN+rVV10 against rev-vdW-DF2": {"on_each_member's_sign": {"agree": 2, "disagree": 0}, "on_each_pair's_order": {"agree": 0, "disagree": 0, "too_close_to_tell": 1}, "mean_difference": -0.015, "mean_absolute_difference_as_percent_of_the_mean_size": 0.9, "mean_absolute_difference_in_changes_between_members_as_percent_of_their_mean_size": null}, "optB88-vdW against rev-vdW-DF2": {"on_each_member's_sign": {"agree": 2, "disagree": 0}, "on_each_pair's_order": {"agree": 0, "disagree": 0, "too_close_to_tell": 1}, "mean_difference": 0.08, "mean_absolute_difference_as_percent_of_the_mean_size": 4.7, "mean_absolute_difference_in_changes_between_members_as_percent_of_their_mean_size": null}, "BEEF-vdW against rev-vdW-DF2": {"on_each_member's_sign": {"agree": 2, "disagree": 0}, "on_each_pair's_order": {"agree": 0, "disagree": 0, "too_close_to_tell": 1}, "mean_difference": 0.215, "mean_absolute_difference_as_percent_of_the_mean_size": 12.6, "mean_absolute_difference_in_changes_between_members_as_percent_of_their_mean_size": null}}}]}